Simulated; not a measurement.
{"property": "nucleation of a metal on a surface: a small cluster, flat against heaped", "metal": "Ir", "atoms": 2, "substrate": "monolayer MoS₂", "series": ["Ir clusters on monolayer MoS₂, by the number of atoms", "Clusters of 2 atoms on monolayer MoS₂, by the metal", "Clusters of 2 Ir atoms, by the substrate"], "slab": "It's one free-standing layer. Its cell has 48 atoms.", "method": "Plane-wave PAW DFT, with a dipole correction, a 2×2 k-mesh and 0.03 eV of Gaussian smearing, from which the energies are extrapolated to none. r²SCAN+rVV10 (cutoff 570 eV) chose the structures. PBEsol (420 eV) and rev-vdW-DF2 (420 eV) relaxed those again wherever they give a value, with no wider search. Each of these has its own lattice constant. HSE06+D3(BJ) (420 eV) gives single points on r²SCAN+rVV10's structures. In the DFT code each final energy had a search for lower electronic states with collinear spins, which doesn't try every magnetic order. There is no spin–orbit, zero-point or thermal term, and no vibrations were calculated. The free atom is in each method's lowest state, which needn't be the real atom's.", "search": "The learned potentials PET-MAD-S v1.6.0 and PET-OMat-S v1.0.0 (with D3) and a third one relaxed 350 random, grown and altered starts, and any that split or came within 4.3 Å of its periodic image was dropped. r²SCAN+rVV10 at 450 eV on a 1×1 k-mesh shifted off Γ began to relax 17 of their low structures, and went on with 6, of which 3 had the full settings. A potential also chose some of the relaxations' steps, but every structure here ends on DFT's own forces (at most 0.06 eV/Å, or 0.08 in the other relaxed methods).", "definitions": "A cluster is heaped if an atom sits on top of others, or stands over 1.2 Å above one and clearly further from the slab, so an upright one counts. Any other is called flat, and can be tilted, puckered or even three-dimensional. Either may be a saddle. One under which a bond of the slab has parted counts apart, as reacted. Reactions, alloying and defects weren't searched for. But for their difference, the energies are of the lower of flat and heaped, and a positive binding is a gain.", "known_errors": "This method missed our own marks against measurements. In r²SCAN+rVV10, dimers' binding on metals had a median error of 47% (0.09 eV; always guessing the measured median gives 34%), too strong in 6 of 14, with the right sign in 10 of 11 changes over 0.1 eV. Lone atoms' binding, nearly all on metals, had a median error of 26% (0.53 eV; always guessing the measured median gives 15%), too strong in 21 of 26, with the right sign in 48 of 62 changes over 0.1 eV. Whether the flat cluster of six is the lower gave the observed wetting in 50 of 59 pairs, and wrongly said 'wets' in 9 and 'does not wet' in 0, while guessing that metals alone are wetted gets 50. No nitride, silica or passivated face was among these. A search of twice the effort from another seed, on 25 random pairs of this sort, ended over 0.1 eV lower for 8 of 129 structures and as much higher for 1 (by at most 1.2 eV, or 11% of that one's binding against free atoms). It found 6 forms that the first hadn't, and missed 3. With a denser mesh (and a metal one layer thicker) or a wider sheet, the binding per atom of 12 clusters of four against free atoms moved by at most 0.09 eV (2%). Heaped less flat moved by at most 0.11 eV (10% of its mean size), but for one case whose new search missed the lowest heap, by 2.0 eV.", "doubts": ["Some of these results are doubtful; see the notes after them."], "energies_eV": {"heaped less flat, for the whole cluster (positive if flat is lower)": {"r²SCAN+rVV10": 0.68, "PBEsol": 1.33, "rev-vdW-DF2": 0.85, "HSE06+D3(BJ)": 0.91}, "binding per atom, against lone adatoms": {"r²SCAN+rVV10": 0.6, "PBEsol": 0.68, "rev-vdW-DF2": 0.64, "HSE06+D3(BJ)": 0.57}, "binding of the last atom, against a lone adatom": {"r²SCAN+rVV10": 1.21, "PBEsol": 1.36, "rev-vdW-DF2": 1.28, "HSE06+D3(BJ)": 1.14}, "energy per atom over the bulk metal": {"r²SCAN+rVV10": 3.78, "PBEsol": 3.61, "rev-vdW-DF2": 3.62}, "binding per atom, against free atoms": {"r²SCAN+rVV10": 3.79, "PBEsol": 4.76, "rev-vdW-DF2": 4.08, "HSE06+D3(BJ)": 3.66}}, "agreement_on_the_sign": {"heaped less flat, for the whole cluster (positive if flat is lower)": "all 4 methods agree", "binding per atom, against lone adatoms": "all 4 methods agree"}, "reacted_over_the_lowest_intact_in_r²SCAN+rVV10_eV": -1.25, "structures_in_r²SCAN+rVV10": {"surface_cell_ang": [[12.69, 0.0], [6.34, 10.99]], "flat": {"shape": "a line", "raised_atoms": 0, "distances_between_neighbours_ang": [2.62], "each_atom's_nearest_in_the_slab_ang": ["S 2.17, S 2.20, S 2.40", "S 2.17, S 2.20, S 2.40"], "heights_over_the_clean_slab's_highest_atom_but_H_ang": [1.18, 1.18], "largest_move_of_a_slab_atom_but_H_ang": 0.28, "bader_charge_e": 0.23, "atoms'_Hirshfeld_moments_muB": [0.0, 0.0], "moment_of_the_cell_muB": 0.0, "highest_filled_and_lowest_empty_level_on_the_mesh_from_the_vacuum_eV": [-5.25, -4.8], "binding_within_the_cluster_lifted_off_and_frozen_eV": 3.1, "binding_of_that_frozen_cluster_to_the_slab_eV": 4.49, "distance_to_its_periodic_image_ang": 10.1, "atoms_from_its_middle_ang": ["Ir 0.65 -1.13 0.00", "Ir -0.65 1.13 0.00"], "nearest_slab_atoms_ang": ["S -1.11 -0.64 -1.16", "S 2.44 -0.44 -1.07", "S 0.84 2.34 -1.07", "S 0.74 -3.24 -1.14", "S -2.44 2.26 -1.14", "Mo 0.70 -1.42 -2.74", "Mo -0.88 1.32 -2.74"]}, "heaped": {"shape": "a line", "raised_atoms": 1, "distances_between_neighbours_ang": [2.3], "each_atom's_nearest_in_the_slab_ang": ["S 4.04", "S 2.29, S 2.29, S 2.29"], "heights_over_the_clean_slab's_highest_atom_but_H_ang": [3.62, 1.32], "largest_move_of_a_slab_atom_but_H_ang": 0.1, "bader_charge_e": 0.14, "atoms'_Hirshfeld_moments_muB": [2.3, 0.7], "moment_of_the_cell_muB": 4.0, "highest_filled_and_lowest_empty_level_on_the_mesh_from_the_vacuum_eV": [-5.3, -4.79], "binding_within_the_cluster_lifted_off_and_frozen_eV": 3.95, "binding_of_that_frozen_cluster_to_the_slab_eV": 2.96, "distance_to_its_periodic_image_ang": 12.7, "atoms_from_its_middle_ang": ["Ir 0.00 0.00 1.15", "Ir 0.00 0.00 -1.15"], "nearest_slab_atoms_ang": ["S 1.65 0.95 -2.41", "S -1.65 0.96 -2.41", "S 0.00 -1.91 -2.41", "Mo 0.00 0.00 -3.99"]}, "reacted": {"shape": "a line", "distances_between_neighbours_ang": [2.58], "each_atom's_nearest_in_the_slab_ang": ["S 2.19, S 2.26, S 2.28", "S 2.19, S 2.26, S 2.28"], "heights_over_the_clean_slab's_highest_atom_but_H_ang": [1.08, 1.08], "slab_bonds_parted": {"Mo–S": 3}, "largest_move_of_a_slab_atom_but_H_ang": 2.43, "bader_charge_e": 0.34, "atoms'_Hirshfeld_moments_muB": [0.0, 0.0], "moment_of_the_cell_muB": 0.0, "highest_filled_and_lowest_empty_level_on_the_mesh_from_the_vacuum_eV": [-5.56, -5.07], "distance_to_its_periodic_image_ang": 10.1, "atoms_from_its_middle_ang": ["Ir -1.29 0.00 0.00", "Ir 1.29 0.00 0.00"], "nearest_slab_atoms_ang": ["S 0.00 1.21 1.29", "S 3.11 0.73 -1.13", "S -3.11 0.73 -1.13", "S 1.58 -1.96 -1.14", "S -1.58 -1.96 -1.14", "Mo -1.54 -0.14 -2.77", "Mo 1.54 -0.14 -2.77"]}}, "states_in_HSE06+D3(BJ)": {"flat": {"moment_of_the_cell_muB": 0.0, "highest_filled_and_lowest_empty_level_on_the_mesh_from_the_vacuum_eV": [-5.48, -4.5]}, "heaped": {"moment_of_the_cell_muB": 4.0, "highest_filled_and_lowest_empty_level_on_the_mesh_from_the_vacuum_eV": [-5.55, -4.55]}, "clean slab": {"band_edges_from_the_vacuum_on_a_3x3_mesh_through_Gamma_eV": [-6.38, -4.23]}, "D3's_part_of_heaped_less_flat_which_can_jump_with_coordination_eV": 0.38}, "lone_adatom": {"binding_against_the_free_atom_eV": {"r²SCAN+rVV10": 3.19, "PBEsol": 4.08, "rev-vdW-DF2": 3.45, "HSE06+D3(BJ)": 3.08}, "in_r²SCAN+rVV10": {"each_atom's_nearest_in_the_slab_ang": ["S 2.21, S 2.23, S 2.23"], "heights_over_the_clean_slab's_highest_atom_but_H_ang": [1.14], "largest_move_of_a_slab_atom_but_H_ang": 0.18, "bader_charge_e": 0.2, "atoms'_Hirshfeld_moments_muB": [0.6], "moment_of_the_cell_muB": 1.0, "highest_filled_and_lowest_empty_level_on_the_mesh_from_the_vacuum_eV": [-5.35, -5.04]}}, "free_atom's_unpaired_electrons": {"r²SCAN+rVV10": 3.0, "PBEsol": 3.0, "rev-vdW-DF2": 3.0, "HSE06+D3(BJ)": 3.0}, "bulk_metal_cohesive_energy_eV": {"r²SCAN+rVV10": 7.58, "PBEsol": 8.38, "rev-vdW-DF2": 7.71}, "clean_slab_in_r²SCAN+rVV10": {"band_edges_from_the_vacuum_on_a_3x3_mesh_through_Gamma_eV": [-6.16, -4.39]}, "notes_on_the_results": {"doubts": ["With 2 Ir a reacted structure lies lower in r²SCAN+rVV10, so the intact ones that the energies use are only metastable."]}, "run_times": ["relaxations with a learned potential, and not DFT, 6 runs (49 to 50 atoms): 1 to 7 s each on one shared H100.", "search for a cluster's structures on the learned potential PET-MAD-S v1.6.0, 2 runs (49 to 50 atoms): 111 to 237 s each on 8 vCPUs (AMD EPYC).", "search for a cluster's structures on the learned potential PET-OMat-S v1.0.0, 2 runs (49 to 50 atoms): 77 to 266 s each on 8 vCPUs (AMD EPYC).", "r²SCAN+rVV10 points of a first look at a cluster, in the DFT code, 12 runs (49 to 50 atoms): 114 to 558 s each on 8 vCPUs (AMD EPYC, Intel Xeon).", "r²SCAN+rVV10 points of a first look at a cluster (first steps chosen on PET-MAD-S v1.6.0, corrected to them), in the DFT code, 3 runs (50 atoms): 90 to 132 s each on 8 vCPUs (AMD EPYC).", "r²SCAN+rVV10 points of a first look at a cluster (first steps chosen on PET-OMat-S v1.0.0, corrected to them), in the DFT code, 6 runs (49 to 50 atoms): 92 to 344 s each on 8 vCPUs (AMD EPYC).", "r²SCAN+rVV10 points that relax a cluster, in the DFT code, 2 runs (49 to 50 atoms): 40 to 84 s each on 8 vCPUs (AMD EPYC).", "r²SCAN+rVV10 points that relax a cluster (first steps chosen on PET-OMat-S v1.0.0, corrected to them), in the DFT code, 4 runs (50 atoms): 27 to 716 s each on 8 vCPUs (AMD EPYC, Intel Xeon).", "r²SCAN+rVV10 points that relax a cluster, with the search for lower states, in the DFT code, 3 runs (49 to 50 atoms): 250 to 780 s each on 16 vCPUs (AMD EPYC, Intel Xeon).", "r²SCAN+rVV10 points that relax a cluster, with the search for lower states (first steps chosen on PET-OMat-S v1.0.0, corrected to them), in the DFT code (50 atoms): 280 s on 16 vCPUs (AMD EPYC).", "PBEsol points that relax a cluster, with the search for lower states, in the DFT code, 3 runs (49 to 50 atoms): 62 to 260 s each on 16 vCPUs (AMD EPYC, Intel Xeon).", "rev-vdW-DF2 points that relax a cluster, with the search for lower states, in the DFT code, 3 runs (49 to 50 atoms): 140 to 240 s each on 16 vCPUs (AMD EPYC, Intel Xeon).", "HSE06+D3(BJ) single point of a cluster on its slab, with the search for lower states, in the DFT code, 3 runs (49 to 50 atoms): 29 to 79 s each on one H200.", "r²SCAN+rVV10 single points of a cluster lifted off its slab, with the search for lower states, in the DFT code, 2 runs (2 atoms): 123 to 448 s each on 8 vCPUs (AMD EPYC, Intel Xeon).", "r²SCAN+rVV10 scan of a sheet's lattice constant in the DFT code (3 atoms): 13 s on 8 vCPUs (AMD EPYC).", "r²SCAN+rVV10 relaxation of a clean slab (48 atoms): 125 s on 16 vCPUs (AMD EPYC).", "test of whether clusters break a slab's bonds, on the learned potential PET-MAD-S v1.6.0 (52 atoms): 93 s on 4 vCPUs (AMD EPYC).", "test of whether clusters break a slab's bonds, on the learned potential PET-OMat-S v1.0.0 (52 atoms): 82 s on 4 vCPUs (AMD EPYC).", "drawing of a cluster's random starts, 14 runs (49 to 54 atoms): 2 to 5 s each on 4 vCPUs (AMD EPYC).", "PBEsol scan of a sheet's lattice constant in the DFT code (3 atoms): 12 s on 8 vCPUs (AMD EPYC).", "PBEsol relaxation of a clean slab, 2 runs (48 atoms): 7 to 36 s each on 16 vCPUs (AMD EPYC).", "rev-vdW-DF2 scan of a sheet's lattice constant in the DFT code (3 atoms): 16 s on 8 vCPUs (AMD EPYC).", "rev-vdW-DF2 relaxation of a clean slab, 2 runs (48 atoms): 13 to 48 s each on 16 vCPUs (AMD EPYC).", "r²SCAN+rVV10 single point of a clean slab, with the search for lower states, in the DFT code (48 atoms): 446 s on 16 vCPUs (AMD EPYC).", "r²SCAN+rVV10 states of a free atom in the DFT code (1 atoms): 242 s on 8 vCPUs (AMD EPYC).", "r²SCAN+rVV10 relaxation of a bulk metal in the DFT code (1 atoms): 12 s on 8 vCPUs (AMD EPYC).", "r²SCAN+rVV10 single point of a clean slab, for its band edges, in the DFT code (48 atoms): 11 s on one H200.", "PBEsol single point of a clean slab, with the search for lower states, in the DFT code (48 atoms): 35 s on 16 vCPUs (AMD EPYC).", "PBEsol states of a free atom in the DFT code (1 atoms): 30 s on 8 vCPUs (AMD EPYC).", "PBEsol relaxation of a bulk metal in the DFT code (1 atoms): 8 s on 8 vCPUs (AMD EPYC).", "rev-vdW-DF2 single point of a clean slab, with the search for lower states, in the DFT code (48 atoms): 43 s on 16 vCPUs (AMD EPYC).", "rev-vdW-DF2 states of a free atom in the DFT code (1 atoms): 164 s on 8 vCPUs (AMD EPYC).", "rev-vdW-DF2 relaxation of a bulk metal in the DFT code (1 atoms): 7 s on 8 vCPUs (AMD EPYC).", "HSE06+D3(BJ) single point of a clean slab, with the search for lower states, in the DFT code (48 atoms): 298 s on 32 vCPUs (AMD EPYC).", "HSE06+D3(BJ) states of a free atom in the DFT code (1 atoms): 198 s on 8 vCPUs (AMD EPYC).", "HSE06+D3(BJ) single point of a clean slab, for its band edges, in the DFT code (48 atoms): 9 s on one H200."]}